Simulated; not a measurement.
{"material": "P4/nmm LaOF(100) on Pca2₁ HfO₂(110)", "family": "junctions of semiconductors and insulators", "design": {"substrate": "HfO2 Pca2_1", "film": "LaOF", "fit": 1}, "method": "One abrupt interface between two stoichiometric slabs in vacuum, at 0 K, with the film strained to the substrate. Indices are on the axes of each space group's standard setting. Each crystal was relaxed beforehand in r²SCAN+rVV10 in VASP. The learned potential PET-MAD ranked its faces and endings, and with D3 chose the arrangement, and but for magnetic metals and some other magnets set the film's thinning and inner displacements and each slab's far face, which DFT holds as they are. r²SCAN+rVV10 in our DFT code (PAW, 480 eV, dipole correction) relaxed up to 6 Å on each side of the interface, and the same atoms of each slab alone, for up to three pairs of endings. The values are those of the pair with the highest work of separation less the cost of its two cuts, which is the potential's less what the bare slabs gain in DFT. Band edges are those of the unstrained bulk crystals in HSE06, plus any spin–orbit shift from r²SCAN in VASP, lined up by the atoms' potentials in each slab's middle, and followed to the interface along any field there.", "check_against_measurements": {"summary": "The valence offsets were compared with published measurements on 103 pairs, whatever face was measured, and the conduction offsets on 40, many of them derived from measured gaps. They were 0.91 and 0.93 eV off (root mean square). Half of the valence offsets were within 0.38 eV, but 19 missed by over 1 eV, and the worst by 3.9 eV. Sorted afterwards, those with a face that is said to be made neutral by a partly filled plane, or with a warning of a field, did no better than predicting no change, and those with a gap of over 6 eV were about 1.2 eV off. The work and the dipole are unchecked. About a fifth of the library was added after this comparison: most of its magnets, ordered alloys and semimetals, every crystal of over 24 atoms, and those with Pr, Nd or a noble gas.", "properties": {"valence offset": {"bar": "missed, with a mean error in a change of 0.92 eV, against a bar of 0.35 and 1.76 for predicting no change", "least_change_taken_as_resolved": "0.95 eV"}, "conduction offset": {"bar": "missed, with a mean error in a change of 0.70 eV, against a bar of 0.35 and 1.42 for predicting no change", "least_change_taken_as_resolved": "0.95 eV"}}}, "warnings": ["Nothing tests how far the two crystals would react in time, or whether this interface could be grown. Other faces, endings or oxygen contents can give very different values."], "substrate": {"formula": "HfO2", "space_group": "Pca2_1", "lattice_lengths_A": [5.223, 5.015, 5.037], "face": "(110)", "cells_in_the_ending": 1, "outer_planes_before_relaxing": "HfO₃, Hf at 0.4 Å, O at 0.9 Å, O at 1.3 Å", "on_the_relaxed_bare_face": "each element's outermost atom lies at a depth of 0.0 Å for O and 0.4 Å for Hf", "hse06_gap_eV": 6.04, "r2scan_rvv10_gap_without_spin_orbit_coupling_eV": 4.95, "spin_orbit_coupling_included": true, "bare_ionisation_energy_eV": 7.11, "bare_electron_affinity_eV": 1.07}, "film": {"formula": "LaOF", "space_group": "P4/nmm", "lattice_lengths_A": [4.059, 4.059, 5.797], "face": "(100)", "cells_in_the_ending": 1, "outer_planes_before_relaxing": "LaOF, LaOF at 2.0 Å", "on_the_relaxed_bare_face": "each element's outermost atom lies at a depth of 0.0 Å for O, 0.0 Å for F and 0.1 Å for La", "note": "The lattice lengths are the unstrained crystal's, and the bare levels the strained film's.", "hse06_gap_eV": 6.39, "r2scan_rvv10_gap_without_spin_orbit_coupling_eV": 5.02, "spin_orbit_coupling_included": true, "bare_ionisation_energy_eV": 5.85, "bare_electron_affinity_eV": -0.55}, "fit": "3 cells of LaOF(100) on 2 of HfO₂(110), with [011] along [1-10], in 72.9 Å² and 201 atoms; the film is strained by +2.5% and +0.8% in the plane and −1.4% along its normal", "values": {"valence_offset_eV": -0.2, "conduction_offset_eV": 0.15, "work_of_separation_J_per_m2": 1.73, "shortest_distance_across_A": 2.05, "interface_dipole_eV": -1.47, "alignment": "between types I and II, as the two conduction edges are nearly level"}, "standard_errors": {}, "definitions": {"valence_offset_eV": "The film's valence edge less the substrate's.", "conduction_offset_eV": "The film's conduction edge less the substrate's.", "work_of_separation_J_per_m2": "The energy to part the interface into two relaxed slabs, with the film still strained.", "shortest_distance_across_A": "The shortest distance between an atom of the substrate and one of the film.", "interface_dipole_eV": "How far joining raises the film's levels against the substrate's, from where a common vacuum level puts them."}, "search": ["the learned potential PET-MAD, with D3's dispersion, relaxed 64 placings of 2 pairs of endings, and has a work of separation of 1.78 J/m² for this one", "HfO₂ ends, before relaxing and in one cell of its face, in HfO₃, Hf at 0.4 Å, O at 0.9 Å, O at 1.3 Å", "LaOF ends, before relaxing and in one cell of its face, in LaOF, LaOF at 2.0 Å"], "other_endings": ["in the same DFT with HfO₂ ending in O, Hf₂O at 0.6 Å, O₂ at 0.9 Å, HfO₃ at 2.4 Å, which ranks 0.27 J/m² behind: valence offset −0.08 eV, conduction offset +0.28 eV, dipole −1.41 eV and work of separation 1.59 J/m², with a bare ionisation energy of 7.18 eV for HfO₂ and O–Hf nearest across (its joined cell's furthest atom, of F, moved 0.75 Å)"], "bonding": "shortest distance across 2.05 Å (O–Hf, the film's atom first); contacts within 1.17 times their covalent radii and 0.7 Å of both atoms' shortest: O–Hf 2.7 per nm² at 2.05–2.08 Å, F–Hf 2.7 per nm² at 2.09–2.24 Å, La–O 8.2 per nm² at 2.32–2.93 Å", "structure": {"cell_A": [[0.0, 7.24, 0.0], [-10.074, 0.0, 0.0], [0.0, 0.0, 48.0]], "symbols": "O O O Hf Hf O O Hf Hf O O O O O O Hf Hf O O Hf Hf O O O O O O Hf Hf O O Hf Hf O O O O O O Hf Hf O O Hf Hf O O O O O O Hf Hf O O Hf Hf O O O O O O Hf Hf O O Hf Hf O O O O O O Hf Hf O O Hf Hf O O O O O O Hf Hf O O Hf Hf O O O O O O Hf Hf O O Hf Hf O O O O O O Hf Hf O O Hf Hf O O O La O F La O F La O F La O F La O F La O F La O F La O F La O F La O F La O F La O F La O F La O F La O F La O F La O F La O F La O F La O F La O F La O F La O F La O F La O F La O F La O F", "substrate_atoms": 120, "positions_from_the_learned_potential_A": [[-3.82, 3.31, 6.66], [-1.64, 0.47, 6.69], [-1.22, 3.24, 6.83], [-5.0, 4.9, 7.1], [-5.1, 1.58, 7.13], [-4.19, 6.81, 7.18], [-1.77, 5.32, 7.99], [-2.51, 3.36, 8.41], [-2.5, 7.16, 8.43], [-3.76, 1.67, 8.76], [-4.29, 4.51, 8.86], [-1.22, 1.63, 8.87], [-3.78, 6.79, 10.23], [-1.81, 3.94, 10.28], [-1.26, 6.7, 10.37], [-5.02, 1.24, 10.55], [-5.06, 5.04, 10.69], [-4.33, 3.07, 11.14], [-1.82, 1.58, 11.59], [-2.52, 6.87, 12.09], [-2.52, 3.38, 12.22], [-3.78, 5.2, 12.37], [-4.34, 0.69, 12.44], [-1.26, 5.09, 12.48], [-3.78, 3.04, 13.88], [-1.82, 0.19, 13.92], [-1.26, 2.92, 13.99], [-5.03, 4.74, 14.14], [-5.03, 1.25, 14.27], [-4.34, 6.54, 14.77], [-1.82, 5.05, 15.2], [-2.52, 3.11, 15.71], [-2.52, 6.85, 15.84], [-3.78, 1.43, 15.98], [-4.34, 4.16, 16.06], [-1.26, 1.32, 16.09], [-3.78, 6.51, 17.5], [-1.82, 3.67, 17.53], [-1.26, 6.39, 17.61], [-5.03, 0.98, 17.76], [-5.03, 4.72, 17.88], [-4.33, 2.78, 18.37], [-1.8, 1.29, 18.84], [-2.53, 6.59, 19.3], [-2.53, 3.08, 19.45], [-3.77, 4.91, 19.62], [-4.32, 0.43, 19.7], [-1.26, 4.78, 19.74], [-3.74, 2.75, 21.12], [-1.8, 7.07, 21.12], [-1.22, 2.66, 21.26], [-4.99, 4.42, 21.43], [-5.04, 1.02, 21.56], [-4.38, 6.29, 22.02], [-1.64, 4.85, 22.74], [-2.39, 2.79, 23.02], [-2.64, 6.71, 22.96], [-3.76, 1.23, 23.2], [-4.16, 3.9, 23.3], [-1.28, 0.94, 23.31], [-8.86, 3.31, 6.66], [-6.67, 0.47, 6.69], [-6.25, 3.24, 6.83], [-10.04, 4.9, 7.1], [-0.06, 1.58, 7.13], [-9.23, 6.81, 7.18], [-6.81, 5.32, 7.99], [-7.55, 3.36, 8.41], [-7.53, 7.16, 8.43], [-8.8, 1.67, 8.76], [-9.32, 4.51, 8.86], [-6.26, 1.63, 8.87], [-8.82, 6.79, 10.23], [-6.85, 3.94, 10.28], [-6.3, 6.7, 10.37], [-10.05, 1.24, 10.55], [-0.02, 5.04, 10.69], [-9.37, 3.07, 11.14], [-6.86, 1.58, 11.59], [-7.55, 6.87, 12.09], [-7.55, 3.38, 12.22], [-8.81, 5.2, 12.37], [-9.38, 0.69, 12.44], [-6.29, 5.09, 12.48], [-8.81, 3.04, 13.88], [-6.86, 0.19, 13.92], [-6.29, 2.92, 13.99], [-10.07, 4.74, 14.14], [-10.07, 1.25, 14.27], [-9.38, 6.54, 14.77], [-6.86, 5.05, 15.2], [-7.55, 3.11, 15.71], [-7.55, 6.85, 15.84], [-8.81, 1.43, 15.98], [-9.38, 4.16, 16.06], [-6.29, 1.32, 16.09], [-8.81, 6.51, 17.5], [-6.86, 3.67, 17.53], [-6.29, 6.39, 17.61], [-10.07, 0.98, 17.76], [-10.07, 4.72, 17.88], [-9.37, 2.78, 18.38], [-6.86, 1.29, 18.81], [-7.56, 6.58, 19.3], [-7.54, 3.09, 19.43], [-8.82, 4.91, 19.62], [-9.37, 0.4, 19.71], [-6.29, 4.79, 19.73], [-8.78, 2.74, 21.12], [-6.8, 7.11, 21.09], [-6.28, 2.65, 21.2], [-10.06, 4.42, 21.39], [-0.01, 0.94, 21.59], [-9.36, 6.21, 22.07], [-6.73, 4.72, 22.6], [-7.61, 2.8, 22.86], [-7.55, 6.56, 22.92], [-8.78, 1.11, 23.18], [-9.34, 3.82, 23.33], [-6.39, 1.05, 23.33], [-0.84, 5.54, 41.27], [-1.89, 3.43, 41.34], [-3.46, 5.69, 41.33], [-4.41, 7.08, 39.49], [-0.1, 4.48, 39.41], [-1.77, 6.88, 39.39], [-0.81, 5.48, 37.35], [-1.76, 3.26, 37.39], [-3.44, 5.65, 37.4], [-4.39, 7.03, 35.38], [-0.07, 4.43, 35.38], [-1.75, 6.87, 35.38], [-0.79, 5.49, 33.38], [-1.76, 3.25, 33.38], [-3.43, 5.64, 33.38], [-4.39, 7.03, 31.38], [-0.07, 4.43, 31.38], [-1.75, 6.87, 31.38], [-0.81, 5.47, 29.3], [-1.69, 3.26, 29.31], [-3.51, 5.56, 29.44], [-4.38, 7.1, 27.41], [-10.07, 4.45, 27.06], [-1.97, 7.04, 27.79], [-0.3, 5.23, 24.89], [-2.0, 3.14, 25.01], [-2.69, 6.23, 25.01], [-7.56, 0.72, 41.27], [-8.6, 5.84, 41.34], [-0.11, 0.86, 41.33], [-1.05, 2.25, 39.49], [-6.82, 6.89, 39.41], [-8.48, 2.06, 39.39], [-7.52, 0.65, 37.35], [-8.48, 5.67, 37.39], [-0.08, 0.83, 37.4], [-1.03, 2.2, 35.38], [-6.78, 6.85, 35.38], [-8.47, 2.04, 35.38], [-7.51, 0.66, 33.38], [-8.47, 5.67, 33.38], [-0.07, 0.81, 33.38], [-1.03, 2.2, 31.38], [-6.78, 6.85, 31.38], [-8.47, 2.04, 31.38], [-7.56, 0.65, 29.45], [-8.52, 5.6, 29.36], [-0.02, 0.81, 29.42], [-1.12, 2.17, 27.2], [-6.91, 6.79, 27.51], [-8.47, 2.19, 27.58], [-7.65, 0.86, 25.71], [-8.02, 5.99, 24.86], [-10.02, 0.29, 26.12], [-4.2, 3.13, 41.27], [-5.24, 1.01, 41.34], [-6.82, 3.28, 41.33], [-7.77, 4.66, 39.49], [-3.46, 2.07, 39.41], [-5.13, 4.47, 39.39], [-4.16, 3.07, 37.35], [-5.12, 0.84, 37.39], [-6.8, 3.24, 37.4], [-7.74, 4.61, 35.38], [-3.42, 2.02, 35.38], [-5.11, 4.46, 35.38], [-4.15, 3.07, 33.38], [-5.11, 0.84, 33.38], [-6.79, 3.23, 33.38], [-7.74, 4.61, 31.38], [-3.42, 2.02, 31.38], [-5.11, 4.46, 31.38], [-4.12, 3.09, 29.39], [-5.12, 0.86, 29.39], [-6.73, 3.32, 29.33], [-7.73, 4.67, 27.38], [-3.4, 2.15, 27.38], [-5.14, 4.55, 27.25], [-4.46, 3.05, 25.42], [-5.41, 1.13, 25.92], [-7.13, 3.21, 25.0]], "relaxed_positions_A": [[-3.82, 3.31, 6.66], [-1.64, 0.47, 6.69], [-1.22, 3.24, 6.83], [-5.0, 4.9, 7.1], [-5.1, 1.58, 7.13], [-4.19, 6.81, 7.18], [-1.77, 5.32, 7.99], [-2.51, 3.36, 8.41], [-2.5, 7.16, 8.43], [-3.76, 1.67, 8.76], [-4.29, 4.51, 8.86], [-1.22, 1.63, 8.87], [-3.78, 6.79, 10.23], [-1.81, 3.94, 10.28], [-1.26, 6.7, 10.37], [-5.02, 1.24, 10.55], [-5.06, 5.04, 10.69], [-4.33, 3.07, 11.14], [-1.82, 1.58, 11.59], [-2.52, 6.87, 12.09], [-2.52, 3.38, 12.22], [-3.78, 5.2, 12.37], [-4.34, 0.69, 12.44], [-1.26, 5.09, 12.48], [-3.78, 3.04, 13.88], [-1.82, 0.19, 13.92], [-1.26, 2.92, 13.99], [-5.03, 4.74, 14.14], [-5.03, 1.25, 14.27], [-4.34, 6.54, 14.77], [-1.82, 5.05, 15.2], [-2.52, 3.11, 15.71], [-2.52, 6.85, 15.84], [-3.78, 1.43, 15.98], [-4.34, 4.16, 16.06], [-1.26, 1.32, 16.09], [-3.78, 6.51, 17.5], [-1.82, 3.67, 17.53], [-1.26, 6.39, 17.61], [-5.03, 0.98, 17.76], [-5.03, 4.72, 17.88], [-4.34, 2.78, 18.38], [-1.82, 1.29, 18.82], [-2.53, 6.58, 19.31], [-2.52, 3.07, 19.45], [-3.78, 4.91, 19.61], [-4.33, 0.42, 19.69], [-1.27, 4.77, 19.74], [-3.74, 2.74, 21.11], [-1.82, 7.08, 21.13], [-1.22, 2.65, 21.25], [-4.99, 4.41, 21.43], [-5.05, 1.01, 21.55], [-4.4, 6.29, 22.02], [-1.65, 4.85, 22.72], [-2.37, 2.79, 23.02], [-2.66, 6.71, 22.97], [-3.76, 1.23, 23.19], [-4.17, 3.89, 23.29], [-1.28, 0.91, 23.31], [-8.86, 3.31, 6.66], [-6.67, 0.47, 6.69], [-6.25, 3.24, 6.83], [-10.04, 4.9, 7.1], [-0.06, 1.58, 7.13], [-9.23, 6.81, 7.18], [-6.81, 5.32, 7.99], [-7.55, 3.36, 8.41], [-7.53, 7.16, 8.43], [-8.8, 1.67, 8.76], [-9.32, 4.51, 8.86], [-6.26, 1.63, 8.87], [-8.82, 6.79, 10.23], [-6.85, 3.94, 10.28], [-6.3, 6.7, 10.37], [-10.05, 1.24, 10.55], [-0.02, 5.04, 10.69], [-9.37, 3.07, 11.14], [-6.86, 1.58, 11.59], [-7.55, 6.87, 12.09], [-7.55, 3.38, 12.22], [-8.81, 5.2, 12.37], [-9.38, 0.69, 12.44], [-6.29, 5.09, 12.48], [-8.81, 3.04, 13.88], [-6.86, 0.19, 13.92], [-6.29, 2.92, 13.99], [-10.07, 4.74, 14.14], [-10.07, 1.25, 14.27], [-9.38, 6.54, 14.77], [-6.86, 5.05, 15.2], [-7.55, 3.11, 15.71], [-7.55, 6.85, 15.84], [-8.81, 1.43, 15.98], [-9.38, 4.16, 16.06], [-6.29, 1.32, 16.09], [-8.81, 6.51, 17.5], [-6.86, 3.67, 17.53], [-6.29, 6.39, 17.61], [-10.07, 0.98, 17.76], [-10.07, 4.72, 17.88], [-9.38, 2.78, 18.39], [-6.87, 1.29, 18.79], [-7.56, 6.58, 19.3], [-7.54, 3.09, 19.43], [-8.82, 4.9, 19.62], [-9.39, 0.38, 19.71], [-6.29, 4.78, 19.72], [-8.78, 2.73, 21.11], [-6.81, 7.11, 21.08], [-6.28, 2.64, 21.2], [-10.06, 4.41, 21.38], [-0.02, 0.93, 21.59], [-9.37, 6.2, 22.07], [-6.75, 4.7, 22.57], [-7.61, 2.79, 22.86], [-7.56, 6.54, 22.91], [-8.78, 1.11, 23.18], [-9.36, 3.8, 23.31], [-6.39, 1.03, 23.33], [-0.83, 5.53, 41.27], [-1.87, 3.41, 41.34], [-3.45, 5.67, 41.33], [-4.4, 7.06, 39.49], [-0.09, 4.46, 39.41], [-1.76, 6.87, 39.39], [-0.79, 5.46, 37.34], [-1.75, 3.24, 37.38], [-3.43, 5.64, 37.39], [-4.37, 7.01, 35.38], [-0.05, 4.41, 35.38], [-1.74, 6.85, 35.38], [-0.78, 5.47, 33.38], [-1.74, 3.23, 33.38], [-3.42, 5.62, 33.38], [-4.37, 7.01, 31.37], [-0.05, 4.41, 31.37], [-1.74, 6.85, 31.37], [-0.81, 5.46, 29.3], [-1.69, 3.25, 29.3], [-3.5, 5.55, 29.44], [-4.37, 7.07, 27.42], [-10.06, 4.42, 27.06], [-1.96, 7.0, 27.77], [-0.32, 5.22, 24.9], [-1.99, 3.14, 25.01], [-2.7, 6.21, 25.0], [-7.55, 0.7, 41.27], [-8.59, 5.82, 41.34], [-0.09, 0.84, 41.33], [-1.04, 2.23, 39.49], [-6.8, 6.87, 39.41], [-8.47, 2.04, 39.39], [-7.51, 0.64, 37.34], [-8.47, 5.65, 37.38], [-0.07, 0.81, 37.39], [-1.01, 2.18, 35.38], [-6.77, 6.83, 35.38], [-8.46, 2.03, 35.38], [-7.5, 0.64, 33.38], [-8.46, 5.65, 33.38], [-0.06, 0.8, 33.38], [-1.01, 2.18, 31.37], [-6.77, 6.83, 31.37], [-8.46, 2.03, 31.37], [-7.55, 0.64, 29.44], [-8.52, 5.6, 29.36], [-0.02, 0.81, 29.41], [-1.11, 2.16, 27.21], [-6.88, 6.78, 27.51], [-8.44, 2.18, 27.57], [-7.63, 0.84, 25.7], [-8.03, 5.98, 24.86], [-10.0, 0.28, 26.13], [-4.19, 3.11, 41.27], [-5.23, 1.0, 41.34], [-6.81, 3.26, 41.33], [-7.76, 4.64, 39.49], [-3.45, 2.05, 39.41], [-5.11, 4.45, 39.39], [-4.15, 3.05, 37.34], [-5.11, 0.83, 37.38], [-6.79, 3.22, 37.39], [-7.73, 4.6, 35.38], [-3.41, 2.0, 35.38], [-5.1, 4.44, 35.38], [-4.14, 3.05, 33.38], [-5.1, 0.82, 33.38], [-6.77, 3.21, 33.38], [-7.73, 4.6, 31.37], [-3.41, 2.0, 31.37], [-5.1, 4.44, 31.37], [-4.12, 3.07, 29.39], [-5.12, 0.85, 29.39], [-6.72, 3.32, 29.33], [-7.72, 4.66, 27.38], [-3.39, 2.11, 27.38], [-5.13, 4.53, 27.22], [-4.45, 3.01, 25.42], [-5.38, 1.06, 25.88], [-7.12, 3.19, 25.0]], "largest_force_eV_per_A": 0.011}, "run_times": ["structure search with the learned potential PET-MAD and D3 (201 atoms): 531 s on 16 vCPUs (Intel Xeon).", "r²SCAN+rVV10 potentials and edges of a bulk crystal in our DFT code, 2 runs (6 to 12 atoms): 4 to 10 s each on 16 vCPUs (AMD EPYC, Intel Xeon).", "HSE06 band edges of a bulk crystal in our DFT code, 2 runs (6 to 12 atoms): 8 to 11 s each on 16 vCPUs (AMD EPYC).", "r²SCAN+rVV10 relaxation of a slab in our DFT code, 5 runs (81 to 201 atoms): 54 to 523 s each on 16 vCPUs (AMD EPYC, Intel Xeon).", "r²SCAN+rVV10 single point of a slab in our DFT code, 5 runs (81 to 201 atoms): 43 to 367 s each on 16 vCPUs (AMD EPYC, Intel Xeon)."]}